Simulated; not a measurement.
{"formula": "LuRu3O9", "space_group": "P2_1/m", "property": "surface energy and band edges", "of": {"face": "(0 1 0)", "terminations": ["2 O, with O at 0.15 Å beneath it as cut", "LuO3, with 2 O at 1.35 Å beneath it as cut"]}, "method": {"name": "r²SCAN on a slab, with HSE06 for the band edges that are marked so", "program": "dft", "known_error": "We haven't tested such a face's values against measurement."}, "notes": ["The slab was started in the crystal's magnetic order, and no other was tried at the face.", "The surface stress is rough: in our test on one face of a metal, it went from 0.8 to 1.9 N/m with the mesh and the thickness.", "The moments are sizes, for each element's outermost atoms, however deep those lie. Each is within a sphere whose radius is about 0.4 of its atom's shortest bond, so a change in that bond at the face changes the value by that alone.", "The cut breaks 7.4 Lu–O (2.28 to 2.41 Å) and 7.4 Ru–O (1.90 to 1.96 Å) bonds per nm², for the two new faces together.", "The slab's two sides differ, so its energy and stress are their means, and any pair of numbers is in the order of the terminations.", "The slab's atoms weren't shaken in DFT, so any distortion that orders the orbitals at the face may have been missed. In our tests with a U on six faces whose ions have a choice of orbitals, shaking lowered two surface energies, by 12 and 23%.", "The slab is bare and stoichiometric. A learned potential (PET-OMat) chose its cut and starting positions, from which r²SCAN relaxed it, with its middle held. A reconstruction may have been missed.", "The remaining notes are on the crystal's structure and ground state.", "r²SCAN can choose the wrong magnetic order, or give one to a crystal that really has none."], "caution": "Some of these results are doubtful; see the notes after them.", "values": {"mean_surface_energy_J_per_m2": 1.32, "ionisation_energy_eV": null, "electron_affinity_eV": null, "mean_tensile_surface_stress_averaged_over_directions_N_per_m": 0.1, "outer_atoms_move_out_from_slab_middle_A": [{"O": 0.12}, {"Lu": -0.27, "O": {"least": -0.24, "greatest": -0.02}}], "moment_within_spheres_of_topmost_atoms_μB": [{"Ru": 1.05}, {"Ru": {"least": 0.44, "greatest": 1.2}}], "their_moment_within_spheres_in_the_crystal_μB": [{"Ru": 1.11}, {"Ru": 1.11}]}, "structure": {"cell": {"a": 5.101, "b": 7.23, "c": 7.981, "beta": 94.18}, "sites": [["Lu", "2e", 0.0343, 0.25, 0.4319], ["Ru", "2a", 0, 0, 0], ["Ru", "4f", 0.4633, 0.0045, 0.6939], ["O", "2e", 0.11, 0.25, 0.9848], ["O", "2e", 0.3237, 0.25, 0.6601], ["O", "2e", 0.4065, 0.25, 0.305], ["O", "4f", 0.1467, 0.5676, 0.7864], ["O", "4f", 0.2552, 0.5437, 0.4694], ["O", "4f", 0.3222, 0.5603, 0.1203]], "relaxed_in": "r²SCAN", "starting_structure": "a guess, made by putting other elements into another crystal's structure, and relaxing or resizing it with learned potentials", "slab": {"atoms": 156, "thickness_A": 21.7, "surface_cell": {"a": 5.1, "b": 15.96, "gamma": 85.8}}}, "ground_state": {"method": "r²SCAN", "program": "dft", "energy_above_hull_meV_per_atom": 0, "magnetic_order": "antiferromagnetic"}, "notes_on_the_results": {"notes": ["Once relaxed, the slab seems to have an electric field inside, which tilts its levels from one face to the other. So its levels are unreliable, and aren't given as values.", "The slab has next to no gap. That may be because its faces have states of their own or charge passes between them, but also because its d or f electrons have filled other orbitals than in the crystal, so all its values are doubtful.", "Another cut of this face gives 1.27 J/m², as the mean of its two sides.", "The remaining notes are on the crystal's structure and ground state.", "Without a U, the gap in r²SCAN of a compound with moments on an open d shell can be several times too narrow.", "The ground state leaves out spin–orbit coupling, which is strong on Ru, and can change or remove the moments, and with them the order and any gap."]}, "run_times": {"this_property": ["The learned potential PET-OMat, first guess at the structure, which DFT may not use (52 atoms): 11 s on 4 vCPUs (AMD EPYC).", "The learned potential PET-OMat, screening and relaxations of candidate slabs, 6 runs: from 9 s (at most 96 atoms) to 14 min (at most 200 atoms, 11 faces) on 16 vCPUs, summing to 28 min.", "r²SCAN single point, 20 runs (spin-polarised): from 20 s (52 atoms, 60 k-points) to 17 min (156 atoms, 12 k-points, cell with vacuum) on 16 vCPUs, summing to 87 min.", "r²SCAN single point, 5 runs (spin-polarised, cell with vacuum): from 14 min to 35 min (both of those: 156 atoms, 44 k-points) on 32 vCPUs (Intel Xeon), summing to 2.0 h.", "r²SCAN relaxation in a fixed cell, 9 runs (spin-polarised, cell with vacuum): from 4.3 min (104 atoms, 20 k-points, 6 steps) to 13 min (156 atoms, 10 k-points, 6 steps) on 16 vCPUs, summing to 68 min.", "r²SCAN relaxation in a fixed cell, 3 runs (spin-polarised, cell with vacuum): from 9.0 min (208 atoms, 8 k-points, 5 steps) to 32 min (156 atoms, 24 k-points, 7 steps) on 32 vCPUs (Intel Xeon), summing to 54 min.", "HSE06 single point with band energies (52 atoms, 18 k-points, bands at 7 k-points, spin-polarised): 2.0 min on 32 vCPUs (AMD EPYC).", "r²SCAN single point with band energies, 5 runs (spin-polarised): from 8 s (52 atoms, 18 k-points, bands at 1 k-point) to 31 min (208 atoms, 8 k-points, bands at 14 k-points, cell with vacuum) on 16 vCPUs, summing to 58 min.", "r²SCAN single point with band energies (156 atoms, 44 k-points, bands at 22 k-points, spin-polarised, cell with vacuum): 28 min on 32 vCPUs (Intel Xeon).", "HSE06 single point, 2 runs (52 atoms, 12 k-points, spin-polarised, cell with vacuum): 9.0 to 9.9 min each on 16 vCPUs (Intel Xeon).", "HSE06 single point, 2 runs (104 atoms, 8 k-points, spin-polarised, cell with vacuum): 17 to 23 min each on 32 vCPUs (Intel Xeon).", "Together these used 198 vCPU-hours.", "These runs were for 5 cuts of its faces together."]}}